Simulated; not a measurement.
{"reaction": "Al(CH3)2Cl + BH3 → AlH(CH3)2 + BH2Cl", "what": "Exchange of ligands in the gas: Cl on Al changes places with H on the B of BH3.", "about": "One reaction of two uncharged molecules in the gas. The first is a precursor for atomic layer or chemical vapour deposition, a fragment of one or the product of its earlier exchanges, and the other a co-reactant, etchant, by-product or radical that it may meet. Such reactions run where doses overlap, and are only analogues of those on a surface. The reaction was listed by rule, so the same pair may react faster in another way, and its molecules may never have been made. Each is taken as a monomer, though some, such as BH3 and many of Al's, dimerise. Formulas show which atoms are joined, and no multiple bonds.", "method": {"program": "PySCF 2.15.1, in Gaussian basis sets with density fitting. Elements beyond Kr have scalar-relativistic core potentials, and lighter ones no relativity.", "search": "The learned potential OrbMol-v2 searched each molecule's shapes, conformers and spins. It sought the path from random guesses with the bonds half made, and by drawing the free molecules together, and followed each saddle down on both sides. Isomers of one complex are taken to interconvert freely.", "structures": "The lowest few forms of each molecule and the lowest path's saddles were relaxed in ωB97X-D3(BJ), in def2-TZVP with def2-SVP on C and H. So were that path's intermediates, and the reactants' complex and the deepest one where the potential binds them by over 34 kJ/mol, in one whole spin. That functional also gave the harmonic vibrations (by finite differences), the dipoles, the Mayer bond orders and the Hirshfeld charges, whose free atoms are spherical, spin-restricted Hartree–Fock ones.", "energies": "Single points on those structures in def2-TZVPD, with no counterpoise correction. ωB97M-V is the main method, and each molecule has the spin that is lowest in it. Open shells are unrestricted, and so is a singlet saddle, pair's complex or molecule with a partly filled d shell, where ωB97X-D3(BJ) finds that lower. Those states were tested for stability only in that functional, from which the others start. The d⁰ molecules of Cr, Ru and Os were tested too, unless a doubt says otherwise, but are taken as open shells only where all four functionals prefer that by 8 kJ/mol or more, since exact exchange favours it. Other singlet molecules are restricted and untested. r²SCAN has no exact exchange, and usually puts barriers too low. Spin–orbit coupling is left out, but for the levels of free O, OH and halogen atoms, which are from separate first-order PBE0 runs in our DFT code.", "CCSD(T)": "On restricted Hartree–Fock orbitals with a frozen core, in def2-TZVPP, plus MP2's change on going to def2-QZVPP. It isn't extrapolated to a complete basis. Transition metals' outer s and p shells, and the d shells of Ga to Br and In to I, are correlated in these valence bases with no counterpoise correction, which overbinds their saddles and complexes (by up to 26 kJ/mol, or 39%, in a few tests in MP2).", "thermal_terms": "Ideal gases at 1 bar, of rigid rotors with unscaled harmonic vibrations, each in one conformer. The entropy of modes under about 100 cm⁻¹ is damped by Grimme's formula. All the methods share these terms.", "rates": "Transition-state theory from the free reactants over each saddle, with Eckart's tunnelling. That is in series with their meeting, as hard spheres 5 Å across, and with the products' parting, by detailed balance with such a meeting (or for a single product, with its falling apart at kT/h). They're forward rates, in the limit of high pressure, with any complex in a steady state. An error of 10 kJ/mol changes one eightfold at 300 °C. The shared entropies' error can be tenfold too, and isn't in the spread."}, "known_errors": ["Against measurements on small molecules, ωB97M-V missed three of our five marks. Its reaction enthalpies are off by 7 kJ/mol on average (8%) in 27 cases with no transition metal, which passed, and by 20 (24%) in 14 with one, which missed. Its 16 rates of abstraction are off threefold on average, which passed. Its 12 other rates are off twentyfold, and their changes between like cases by 106%, which missed. The worst are its only two of transition metals: Ti(NMe2)4 with NH3 is ten million times too slow, for no known reason, and Fe(CO)4 with H2, which changes spin, 20,000 times too fast. Its 20 activation energies are off by 7 kJ/mol (42%), which missed. In that order CCSD(T), which lacks that Ti case, is off by 6%, 16%, elevenfold, eightfold and 21%. Four more cases have no calculated rate. Nearly all the rates are of silanes and germanes, and none is of Mo, W, Ru, Rh or Ir, nor of an exchange between centres, a silylation, an addition to an oxo or a transfer of O.", "In 47 random cases with a rate, most of them small, a separate search from other random starts gave one over ten times higher in 1 (2%), by 300,000 times, and over ten times lower in 2.", "DFT refines only the potential's lowest saddle for a stage, unless that fails. "], "molecules": {"Al(CH3)2Cl": {"spin": "singlet", "reacting_bonds": ["Al–Cl 2.11 Å, order 1.14"], "charges_e": ["Al +0.58"], "dipole_D": 2.18, "symmetry_number": 2}, "BH3": {"spin": "singlet", "reacting_bonds": ["B–H 1.20 Å, order 0.98"], "charges_e": ["B +0.18"], "dipole_D": 0.0, "symmetry_number": 6}, "AlH(CH3)2": {"spin": "singlet", "reacting_bonds": ["Al–H 1.59 Å, order 0.94"], "charges_e": ["Al +0.55"], "dipole_D": 0.75, "symmetry_number": 2}, "BH2Cl": {"spin": "singlet", "reacting_bonds": ["B–Cl 1.74 Å, order 1.32"], "charges_e": ["B +0.17"], "dipole_D": 0.64, "symmetry_number": 2}}, "reaction_enthalpy_at_298_K_kJ_mol": {"ωB97M-V": 73.6, "PW6B95-D3(BJ)": 70.7, "PBE0-D3(BJ)": 69.8, "r²SCAN-D4": 73.1, "CCSD(T)": 75.2, "range": "5.4 kJ/mol, 7% of their mean size", "signs": "agree"}, "of_which_zero_point_kJ_mol": -1.3, "reaction_entropy_at_298_K_J_mol_K": 14.1, "ωB97M-V_reaction_free_energy_at_1_bar_kJ_mol": {"100 °C": 68.3, "200 °C": 66.9, "300 °C": 65.6, "400 °C": 64.2}, "paths": [{"whole_spin": "singlet", "tries": 64, "path": "The lowest found. A lower one may exist.", "stages": [{"no_barrier": "On the potential the free reactants can fall together into an intermediate with both the old and the new bonds with no barrier. ωB97X-D3(BJ) single points at 23 places on that approach, from +2 to -98 kJ/mol over those molecules in their lowest spins, show none over 4 kJ/mol, though one between two of them wouldn't show, and that functional and basis tend to bind more than ωB97M-V does."}, {"no_barrier": "On the potential the free products can fall together into an intermediate with both the old and the new bonds with no barrier. ωB97X-D3(BJ) single points at 21 places on that approach, from +1 to -182 kJ/mol over those molecules in their lowest spins, show none over 4 kJ/mol, though one between two of them wouldn't show, and that functional and basis tend to bind more than ωB97M-V does."}], "lowest_complexes_found": [{"what": "the reactants' complex", "enthalpy_over_the_free_reactants_at_298_K_kJ_mol": {"ωB97M-V": -118.8, "PW6B95-D3(BJ)": -130.5, "PBE0-D3(BJ)": -139.3, "r²SCAN-D4": -137.1, "range": "20.5 kJ/mol, 16% of their mean size", "signs": "agree"}, "entropy_at_298_K_J_mol_K": -159.8, "parting": ["Al–Cl 2.11 Å, order 1.19", "B–H 1.29 Å, order 0.52"], "forming": ["Al–H 1.73 Å, order 0.44", "B–Cl 3.71 Å, order 0.00"], "other_bonds_between_the_two": ["Al–B 2.13 Å, order 0.36", "C–B 1.70 Å, order 0.81"], "charge_on_the_first_reactants_atoms_e": 0.2}, {"what": "an intermediate with both the old and the new bonds", "enthalpy_over_the_free_reactants_at_298_K_kJ_mol": {"ωB97M-V": -80.1, "PW6B95-D3(BJ)": -90.7, "PBE0-D3(BJ)": -96.3, "r²SCAN-D4": -93.2, "range": "16.2 kJ/mol, 18% of their mean size", "signs": "agree"}, "entropy_at_298_K_J_mol_K": -149.5, "parting": ["Al–Cl 2.24 Å, order 0.69", "B–H 1.27 Å, order 0.60"], "forming": ["Al–H 1.78 Å, order 0.35", "B–Cl 1.99 Å, order 0.67"], "other_bonds_between_the_two": ["Al–B 2.44 Å, order 0.17"], "charge_on_the_first_reactants_atoms_e": 0.17}]}], "rates": {"no_saddle": "The methods enter only by the reaction's free energy, so their agreement says nothing of the rate's error.", "°C": [100, 200, 300, 400], "log10_rate_constant_cm3_per_molecule_and_s": {"ωB97M-V": [-18.9, -16.7, -15.2, -14.2], "PW6B95-D3(BJ)": [-18.5, -16.4, -15.0, -14.0], "PBE0-D3(BJ)": [-18.4, -16.3, -14.9, -13.9], "r²SCAN-D4": [-18.9, -16.6, -15.2, -14.2], "CCSD(T)": [-19.2, -16.9, -15.4, -14.3], "range": [0.8, 0.6, 0.5, 0.4]}, "ωB97M-V_log10_chance_per_collision": [-9.7, -7.6, -6.1, -5.1], "ωB97M-V_limited_at_300_°C_by": "the products' parting, so this is only a ceiling, and the need to line up can make the real rate far lower"}, "run_times": ["search over shapes, conformers and spins, with the learned potential OrbMol-v2, 4 runs (4 to 10 atoms): 12 to 28 s each on 4 vCPUs (AMD EPYC).", "ωB97X-D3(BJ) relaxations and vibrations, and single points in four functionals, in PySCF, 4 runs (4 to 10 atoms): 14 to 141 s each on 4 vCPUs (AMD EPYC).", "search for a reaction's path, with the learned potential OrbMol-v2 (14 atoms): 217 s on 16 vCPUs (AMD EPYC).", "ωB97X-D3(BJ) single points along a path, in PySCF, 2 runs (14 atoms): 127 to 137 s each on 8 vCPUs (Intel Xeon).", "ωB97X-D3(BJ) relaxation of a complex, its vibrations, and single points in four functionals, in PySCF, 2 runs (14 atoms): 299 to 339 s each on 8 vCPUs (Intel Xeon).", "CCSD(T) in a triple-zeta basis, and MP2 in that and a quadruple-zeta one, in PySCF (10 atoms): 167 s on 8 vCPUs (AMD EPYC).", "CCSD(T) in a triple-zeta basis, and MP2 in that and a quadruple-zeta one, in PySCF, 3 runs (4 to 10 atoms): 5 to 158 s each on 4 vCPUs (AMD EPYC)."]}